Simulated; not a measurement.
{"formula": "Y2Ni6B", "space_group": "Fm-3m", "property": "magnetic ground state among collinear orders", "method": {"name": "r²SCAN", "program": "dft", "known_error": "On metals of V to Ni other than oxides and halides in our tests, it told rightly whether a magnet has a net moment or is an antiferromagnet in 82 of 96, made strong magnets' net moments 14% too large on average, and gave moments to 13 of 22 that have no magnetic order. Its competing phases and elements may have used any of our builds. Put on one zero, their energies agreed within 0.13 meV per atom in nine of ten, but about one magnetic run in fifty ended in another state."}, "notes": ["The moments are spins alone, and a site's is that within a sphere whose radius is about 0.4 of its atom's shortest bond.", "The polarisation is averaged over about 0.1 eV.", "Moments that are too large can reverse the polarisation's sign, as they do in iron.", "In our tests r²SCAN made most magnetic metals' net moments too large, a few by over half. A weak moment can be several times too large, and even a large one may not be real."], "caution": "Some of these results are doubtful; see the notes after them.", "structure": {"cell": {"a": 7.773}, "sites": [["Y", "8c", 0.25, 0.25, 0.25], ["Ni", "24e", 0.2606, 0, 0], ["B", "4a", 0, 0, 0]], "relaxed_in": "r²SCAN", "starting_structure": "a guess, made by putting other elements into a known structure and scaling its cell"}, "values": {"magnetic_order": "ferromagnetic", "kind_of_order_is_decided_in_this_method": true, "net_moment_μB_per_formula_unit": 1.01, "magnetisation_T": 0.1, "site_moments_μB": {"Ni": 0.18, "B": 0.04}, "list_of_orders": [{"order": "parallel spins", "energy_meV_per_magnetic_atom": 0}, {"order": "no moments", "energy_meV_per_magnetic_atom": 6.8}]}, "ground_state": {"method": "r²SCAN", "program": "dft", "energy_above_hull_meV_per_atom": 80}, "notes_on_the_results": {"notes": ["By their coarse meshes of k-points, the list's energies can be several meV off.", "DFT often gives a metal weak moments that the real one lacks, so this one's may not be real.", "This is the lowest state found from seven collinear starts. The list's distances and energies, per Ni, are from rougher runs with fewer k-points, on the structure relaxed from parallel spins. With the full k-points, and relaxed only where that promised a gain, the best other state lies 6.4 meV per Ni higher."]}}